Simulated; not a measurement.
{"material": "I4mm BaSrTi₂O₆(100) [perovskite (110)] on Cc Cu₂GeSe₃(010)", "family": "junctions of semiconductors and insulators", "design": {"substrate": "Cu2GeSe3", "film": "BaSrTi2O6", "fit": 1}, "method": "One abrupt interface between two stoichiometric slabs in vacuum, at 0 K, with the film strained to the substrate. Indices are on the axes of each space group's standard setting. Each crystal was relaxed beforehand in r²SCAN+rVV10 in VASP. The learned potential PET-MAD ranked its faces and endings, and with D3 chose the arrangement, and but for magnetic metals and some other magnets set the film's thinning and inner displacements and each slab's far face, which DFT holds as they are. r²SCAN+rVV10 in our DFT code (PAW, 480 eV, dipole correction) relaxed up to 6 Å on each side of the interface, and the same atoms of each slab alone, for up to three pairs of endings. The values are those of the pair with the highest work of separation less the cost of its two cuts, which is the potential's less what the bare slabs gain in DFT. Band edges are those of the unstrained bulk crystals in HSE06, plus any spin–orbit shift from r²SCAN in VASP, lined up by the atoms' potentials in each slab's middle, and followed to the interface along any field there.", "check_against_measurements": {"summary": "The valence offsets were compared with published measurements on 103 pairs, whatever face was measured, and the conduction offsets on 40, many of them derived from measured gaps. They were 0.91 and 0.93 eV off (root mean square). Half of the valence offsets were within 0.38 eV, but 19 missed by over 1 eV, and the worst by 3.9 eV. Sorted afterwards, those with a face that is said to be made neutral by a partly filled plane, or with a warning of a field, did no better than predicting no change, and those with a gap of over 6 eV were about 1.2 eV off. The work and the dipole are unchecked. About a fifth of the library was added after this comparison: most of its magnets, ordered alloys and semimetals, every crystal of over 24 atoms, and those with Pr, Nd or a noble gas.", "properties": {"valence offset": {"bar": "missed, with a mean error in a change of 0.92 eV, against a bar of 0.35 and 1.76 for predicting no change", "least_change_taken_as_resolved": "0.95 eV"}, "conduction offset": {"bar": "missed, with a mean error in a change of 0.70 eV, against a bar of 0.35 and 1.42 for predicting no change", "least_change_taken_as_resolved": "0.95 eV"}}}, "known_limit": "Our DFT code often warns that a k-mesh, which is shifted off Γ, lacks the crystal's symmetry. For 107 bulk crystals with that warning, the HSE06 gaps were within 0.1 eV of VASP's. Its effect on the slabs is untested.", "warnings": ["BaSrTi₂O₆ is a small ordered cell, which stands for a crystal whose mixed atoms are usually disordered. Its gap and band edges may differ from a random one's by a few tenths of an eV.", "Nothing tests how far the two crystals would react in time, or whether this interface could be grown. Other faces, endings or oxygen contents can give very different values."], "caution": "Some of these results are doubtful; see the notes after them.", "substrate": {"formula": "Cu2GeSe3", "space_group": "Cc", "lattice_lengths_A": [6.754, 11.783, 6.797], "face": "(010)", "cells_in_the_ending": 1, "outer_planes_before_relaxing": "CuGeSe₂, Cu₂Se₂ at 1.9 Å", "on_the_relaxed_bare_face": "each element's outermost atom lies at a depth of 0.0 Å for Se, 0.8 Å for Ge and 0.8 Å for Cu", "hse06_gap_eV": 0.48, "r2scan_rvv10_gap_without_spin_orbit_coupling_eV": 0.08, "spin_orbit_coupling_included": true, "bare_ionisation_energy_eV": 5.32, "bare_electron_affinity_eV": 4.84}, "film": {"formula": "BaSrTi2O6", "space_group": "I4mm", "lattice_lengths_A": [5.577, 5.577, 7.928], "face": "(100)", "cells_in_the_ending": 1, "outer_planes_before_relaxing": "O₂, BaSrTi₂O₂ at 1.4 Å, O₄ at 2.8 Å (the cut goes through a plane of O₄, and leaves it partly filled, with O₂)", "on_the_relaxed_bare_face": "each element's outermost atom lies at a depth of 0.0 Å for O, 0.9 Å for Ba, 1.2 Å for Ti and 1.2 Å for Sr", "note": "The lattice lengths are the unstrained crystal's, and the bare levels the strained film's.", "hse06_gap_eV": 3.31, "r2scan_rvv10_gap_without_spin_orbit_coupling_eV": 2.23, "spin_orbit_coupling_included": true, "bare_ionisation_energy_eV": 6.64, "bare_electron_affinity_eV": 3.34}, "fit": "2 cells of BaSrTi₂O₆(100) on 2 of Cu₂GeSe₃(010), with [001] along [101], in 86.7 Å² and 236 atoms; the film is strained by −0.6% and −1.3% in the plane and +0.9% along its normal", "values": {"valence_offset_eV": -2.54, "conduction_offset_eV": 0.28, "work_of_separation_J_per_m2": 0.85, "shortest_distance_across_A": 1.81, "interface_dipole_eV": -1.22, "alignment": "straddling (type I), with the lower conduction edge in Cu₂GeSe₃ and the higher valence edge in Cu₂GeSe₃"}, "standard_errors": {"valence_offset_eV": 0.2, "conduction_offset_eV": 0.2, "interface_dipole_eV": 0.2}, "definitions": {"valence_offset_eV": "The film's valence edge less the substrate's.", "conduction_offset_eV": "The film's conduction edge less the substrate's.", "work_of_separation_J_per_m2": "The energy to part the interface into two relaxed slabs, with the film still strained.", "shortest_distance_across_A": "The shortest distance between an atom of the substrate and one of the film.", "interface_dipole_eV": "How far joining raises the film's levels against the substrate's, from where a common vacuum level puts them.", "standard_errors": "Rough allowances for tied endings, a field in a slab, charge in r²SCAN's bands or a semimetal's gap on the k-mesh. They aren't statistical, and leave out the method's own error."}, "search": ["the learned potential PET-MAD, with D3's dispersion, relaxed 32 placings, and has a work of separation of 0.94 J/m² for this one", "Cu₂GeSe₃ ends, before relaxing and in one cell of its face, in CuGeSe₂, Cu₂Se₂ at 1.9 Å", "BaSrTi₂O₆ ends, before relaxing and in one cell of its face, in O₂, BaSrTi₂O₂ at 1.4 Å, O₄ at 2.8 Å (the cut goes through a plane of O₄, and leaves it partly filled, with O₂)", "BaSrTi₂O₆'s indices are on its ordered cell's axes, and its (100) is the (110) face of its parent perovskite"], "other_endings": [], "bonding": "shortest distance across 1.81 Å (O–Ge, the film's atom first); contacts within 1.17 times their covalent radii and 0.7 Å of both atoms' shortest: O–Ge 2.3 per nm² at 1.81–1.83 Å, O–Cu 1.2 per nm² at 2.01 Å, Sr–Se 2.3 per nm² at 3.18–3.29 Å, Ba–Se 2.3 per nm² at 3.23–3.25 Å", "structure": {"cell_A": [[-4.526, 6.421, 0.0], [-8.983, -6.421, 0.0], [0.0, 0.0, 56.0]], "symbols": "Se Se Cu Ge Cu Se Se Cu Ge Cu Se Se Se Se Cu Ge Cu Se Se Cu Ge Cu Se Se Se Se Cu Ge Cu Se Se Cu Ge Cu Se Se Se Se Cu Ge Cu Se Se Cu Ge Cu Se Se Se Se Cu Ge Cu Se Se Cu Ge Cu Se Se Se Se Cu Ge Cu Se Se Cu Ge Cu Se Se Se Se Cu Ge Cu Se Se Cu Ge Cu Se Se Se Se Cu Ge Cu Se Se Cu Ge Cu Se Se O O Ba Sr Ti Ti O O O O O O Ba Sr Ti Ti O O O O O O Ba Sr Ti Ti O O O O O O Ba Sr Ti Ti O O O O O O Ba Sr Ti Ti O O O O O O Ba Sr Ti Ti O O O O O O Ba Sr Ti Ti O O O O O O Ba Sr Ti Ti O O O O O O Ba Sr Ti Ti O O O O O O Ba Sr Ti Ti O O O O O O Ba Sr Ti Ti O O O O O O Ba Sr Ti Ti O O O O O O Ba Sr Ti Ti O O O O O O Ba Sr Ti Ti O O O O", "substrate_atoms": 96, "positions_from_the_learned_potential_A": [[-4.69, 3.98, 6.71], [-2.41, 0.84, 6.62], [-0.51, -0.23, 7.51], [-2.7, 3.0, 7.38], [-3.35, 0.12, 8.71], [-10.21, -2.31, 8.82], [-5.67, 0.87, 8.86], [-7.95, -3.13, 8.79], [-9.09, -6.27, 10.76], [-2.28, 3.2, 10.78], [-4.57, 4.08, 10.78], [-2.38, 0.82, 10.8], [-10.27, -2.38, 12.79], [-5.66, 0.86, 12.79], [-3.39, 0.0, 12.8], [-8.0, -3.07, 12.81], [-0.09, 0.03, 14.7], [-4.59, 4.08, 14.73], [-2.32, 0.86, 14.74], [-2.35, 3.24, 14.77], [-3.51, 0.14, 16.66], [-7.88, -3.21, 16.68], [-10.15, -2.35, 16.68], [-5.77, 0.83, 16.69], [-4.66, 4.04, 18.68], [-2.28, 0.86, 18.68], [-0.01, 0.0, 18.69], [-2.39, 3.35, 18.7], [-3.46, 0.03, 20.59], [-10.19, -2.35, 20.62], [-5.7, 0.86, 20.63], [-7.96, -3.18, 20.66], [-0.13, 0.14, 22.55], [-2.28, 3.21, 22.57], [-4.55, 4.07, 22.58], [-2.4, 0.83, 22.58], [-10.27, -2.33, 24.52], [-5.66, 0.86, 24.54], [-3.36, 0.03, 24.62], [-8.02, -3.07, 24.62], [-13.5, -0.01, 26.52], [-4.69, 4.03, 26.64], [-2.15, 0.99, 26.42], [-2.41, 3.36, 26.5], [-3.29, 0.21, 28.31], [-7.96, -3.28, 28.54], [-10.2, -2.37, 28.44], [-5.55, 0.8, 28.17], [-6.92, -2.44, 6.71], [-9.17, 0.84, 6.62], [-7.26, -0.23, 7.51], [-4.93, -3.42, 7.38], [-10.11, 0.12, 8.71], [-3.46, -2.31, 8.82], [-7.9, -5.55, 8.86], [-5.72, 3.29, 8.79], [-6.86, 0.15, 10.76], [-4.51, -3.22, 10.78], [-6.8, -2.35, 10.78], [-9.14, 0.82, 10.8], [-3.51, -2.38, 12.79], [-7.89, -5.56, 12.79], [-10.15, 0.0, 12.8], [-5.77, 3.35, 12.81], [-6.84, 0.03, 14.7], [-6.81, -2.35, 14.73], [-9.08, 0.86, 14.74], [-4.58, -3.18, 14.77], [-10.26, 0.14, 16.66], [-5.65, 3.21, 16.68], [-3.4, -2.35, 16.68], [-8.0, -5.6, 16.69], [-6.89, -2.38, 18.68], [-9.04, 0.86, 18.68], [-6.77, 0.0, 18.69], [-4.62, -3.07, 18.7], [-10.22, 0.03, 20.59], [-3.44, -2.35, 20.62], [-7.93, -5.56, 20.63], [-5.73, 3.24, 20.66], [-6.88, 0.14, 22.55], [-4.51, -3.21, 22.57], [-6.78, -2.35, 22.58], [-9.15, 0.83, 22.58], [-3.49, -2.35, 24.52], [-7.87, -5.57, 24.56], [-10.09, 0.04, 24.63], [-5.77, 3.36, 24.63], [-6.89, -0.06, 26.4], [-6.85, -2.42, 26.54], [-9.05, 0.94, 26.56], [-4.58, -3.1, 26.49], [-10.22, 0.01, 28.4], [-6.26, 3.02, 28.34], [-3.69, -2.09, 28.44], [-12.51, 0.71, 28.56], [-9.11, -4.28, 49.38], [-9.0, 0.95, 49.36], [-2.33, 3.12, 48.47], [-4.59, 6.36, 48.19], [-10.0, 0.1, 48.2], [-8.14, -3.44, 48.19], [-9.07, -1.68, 48.34], [-11.35, 1.5, 48.19], [-9.13, 0.6, 46.7], [-11.44, -1.0, 46.97], [-9.03, -3.97, 46.71], [-6.69, -2.41, 46.99], [-11.34, 1.54, 45.42], [-9.09, -1.67, 45.42], [-1.27, 1.55, 45.46], [-3.42, 4.79, 45.48], [-4.59, 6.32, 45.47], [-2.36, 3.09, 45.44], [-9.08, -4.11, 44.05], [-6.83, -2.52, 44.03], [-9.1, 0.71, 44.03], [-11.33, -0.91, 44.05], [-2.34, 3.15, 42.65], [-4.6, 6.37, 42.65], [-10.2, -0.02, 42.66], [-7.93, -3.23, 42.66], [-9.08, -1.71, 42.63], [-11.37, 1.48, 42.63], [-9.1, 0.7, 41.23], [-11.34, -0.91, 41.21], [-9.09, -4.11, 41.22], [-6.83, -2.51, 41.24], [-11.34, 1.54, 39.83], [-9.07, -1.66, 39.84], [-1.2, 1.58, 39.85], [-3.46, 4.79, 39.85], [-4.6, 6.31, 39.82], [-2.37, 3.08, 39.82], [-9.08, -4.11, 38.42], [-6.83, -2.52, 38.4], [-9.1, 0.71, 38.4], [-11.33, -0.91, 38.42], [-2.34, 3.15, 37.02], [-4.6, 6.37, 37.03], [-10.2, -0.02, 37.03], [-7.93, -3.23, 37.03], [-9.08, -1.71, 37.01], [-11.37, 1.48, 37.01], [-9.1, 0.66, 35.57], [-11.34, -0.92, 35.55], [-9.07, -4.07, 35.53], [-6.81, -2.49, 35.61], [-11.36, 1.52, 34.26], [-9.08, -1.67, 34.25], [-1.19, 1.57, 34.23], [-3.48, 4.73, 34.19], [-4.62, 6.32, 34.19], [-2.36, 3.09, 34.17], [-9.22, -4.25, 32.64], [-6.9, -2.56, 32.89], [-9.04, 0.75, 32.74], [-11.37, -0.94, 32.72], [-2.38, 3.07, 31.31], [-4.63, 6.33, 31.55], [-10.17, -0.02, 31.59], [-7.87, -3.22, 31.51], [-9.14, -1.75, 31.53], [-11.43, 1.41, 31.52], [-9.41, 0.54, 29.92], [-6.87, -2.66, 30.13], [-4.62, -1.07, 49.38], [-4.51, 4.16, 49.36], [-6.83, -0.09, 48.47], [-9.08, 3.15, 48.19], [-5.51, 3.31, 48.2], [-3.65, -0.23, 48.19], [-4.58, 1.53, 48.34], [-6.86, 4.71, 48.19], [-4.64, 3.82, 46.7], [-6.94, 2.21, 46.97], [-4.54, -0.76, 46.71], [-2.19, 0.8, 46.99], [-6.85, 4.75, 45.42], [-4.6, 1.54, 45.42], [-5.76, -1.66, 45.46], [-7.91, 1.58, 45.48], [-9.08, 3.11, 45.47], [-6.85, -0.12, 45.44], [-4.59, -0.9, 44.05], [-2.34, 0.69, 44.03], [-4.61, 3.92, 44.03], [-6.84, 2.3, 44.05], [-6.83, -0.06, 42.65], [-9.09, 3.16, 42.65], [-5.71, 3.19, 42.66], [-3.44, -0.02, 42.66], [-4.58, 1.5, 42.63], [-6.87, 4.69, 42.63], [-4.61, 3.91, 41.23], [-6.85, 2.3, 41.21], [-4.59, -0.9, 41.22], [-2.33, 0.7, 41.24], [-6.85, 4.75, 39.83], [-4.58, 1.55, 39.84], [-5.69, -1.63, 39.85], [-7.95, 1.58, 39.85], [-9.09, 3.1, 39.82], [-6.86, -0.13, 39.82], [-4.59, -0.9, 38.42], [-2.34, 0.69, 38.4], [-4.61, 3.92, 38.4], [-6.84, 2.3, 38.42], [-6.83, -0.06, 37.02], [-9.09, 3.16, 37.03], [-5.71, 3.19, 37.03], [-3.44, -0.02, 37.03], [-4.58, 1.5, 37.01], [-6.87, 4.69, 37.01], [-4.62, 3.88, 35.55], [-6.87, 2.28, 35.63], [-4.57, -0.85, 35.5], [-2.32, 0.72, 35.61], [-6.86, 4.73, 34.25], [-4.6, 1.53, 34.25], [-5.72, -1.63, 34.2], [-7.98, 1.58, 34.3], [-9.1, 3.09, 34.25], [-6.83, -0.11, 34.15], [-4.67, -1.06, 32.54], [-2.43, 0.69, 32.82], [-4.52, 3.99, 32.65], [-6.84, 2.34, 32.94], [-6.88, -0.13, 30.95], [-9.16, 3.04, 31.15], [-5.87, 2.97, 31.56], [-3.37, -0.12, 31.53], [-4.64, 1.5, 31.5], [-6.76, 4.81, 31.44], [-6.91, 2.43, 30.23], [-2.58, 0.66, 29.91]], "relaxed_positions_A": [[-4.69, 3.98, 6.71], [-2.41, 0.84, 6.62], [-0.51, -0.23, 7.51], [-2.7, 3.0, 7.38], [-3.35, 0.12, 8.71], [-10.21, -2.31, 8.82], [-5.67, 0.87, 8.86], [-7.95, -3.13, 8.79], [-9.09, -6.27, 10.76], [-2.28, 3.2, 10.78], [-4.57, 4.08, 10.78], [-2.38, 0.82, 10.8], [-10.27, -2.38, 12.79], [-5.66, 0.86, 12.79], [-3.39, 0.0, 12.8], [-8.0, -3.07, 12.81], [-0.09, 0.03, 14.7], [-4.59, 4.08, 14.73], [-2.32, 0.86, 14.74], [-2.35, 3.24, 14.77], [-3.51, 0.14, 16.66], [-7.88, -3.21, 16.68], [-10.15, -2.35, 16.68], [-5.77, 0.83, 16.69], [-4.66, 4.04, 18.68], [-2.28, 0.86, 18.68], [-0.01, 0.0, 18.69], [-2.39, 3.35, 18.7], [-3.46, 0.03, 20.59], [-10.19, -2.35, 20.62], [-5.7, 0.86, 20.63], [-7.96, -3.18, 20.66], [-0.13, 0.14, 22.55], [-2.28, 3.21, 22.57], [-4.55, 4.07, 22.58], [-2.4, 0.83, 22.58], [-10.24, -2.33, 24.51], [-5.67, 0.85, 24.57], [-3.41, 0.01, 24.59], [-7.99, -3.05, 24.63], [-13.51, 0.09, 26.49], [-4.51, 4.14, 26.45], [-2.21, 0.94, 26.42], [-2.3, 3.3, 26.48], [-3.36, 0.16, 28.31], [-7.99, -3.29, 28.55], [-10.22, -2.38, 28.46], [-5.59, 0.91, 28.3], [-6.92, -2.44, 6.71], [-9.17, 0.84, 6.62], [-7.26, -0.23, 7.51], [-4.93, -3.42, 7.38], [-10.11, 0.12, 8.71], [-3.46, -2.31, 8.82], [-7.9, -5.55, 8.86], [-5.72, 3.29, 8.79], [-6.86, 0.15, 10.76], [-4.51, -3.22, 10.78], [-6.8, -2.35, 10.78], [-9.14, 0.82, 10.8], [-3.51, -2.38, 12.79], [-7.89, -5.56, 12.79], [-10.15, 0.0, 12.8], [-5.77, 3.35, 12.81], [-6.84, 0.03, 14.7], [-6.81, -2.35, 14.73], [-9.08, 0.86, 14.74], [-4.58, -3.18, 14.77], [-10.26, 0.14, 16.66], [-5.65, 3.21, 16.68], [-3.4, -2.35, 16.68], [-8.0, -5.6, 16.69], [-6.89, -2.38, 18.68], [-9.04, 0.86, 18.68], [-6.77, 0.0, 18.69], [-4.62, -3.07, 18.7], [-10.22, 0.03, 20.59], [-3.44, -2.35, 20.62], [-7.93, -5.56, 20.63], [-5.73, 3.24, 20.66], [-6.88, 0.14, 22.55], [-4.51, -3.21, 22.57], [-6.78, -2.35, 22.58], [-9.15, 0.83, 22.58], [-3.51, -2.37, 24.55], [-7.84, -5.54, 24.55], [-10.11, 0.04, 24.62], [-5.77, 3.36, 24.6], [-6.84, -0.03, 26.5], [-6.83, -2.4, 26.58], [-9.05, 0.92, 26.56], [-4.55, -3.1, 26.56], [-10.25, -0.0, 28.39], [-6.06, 3.19, 27.94], [-3.53, -2.18, 28.49], [-12.54, 0.69, 28.57], [-9.14, -4.29, 49.4], [-9.03, 0.93, 49.38], [-2.36, 3.1, 48.49], [-4.61, 6.35, 48.21], [-10.02, 0.08, 48.22], [-8.16, -3.45, 48.22], [-9.09, -1.69, 48.37], [-11.38, 1.48, 48.21], [-9.15, 0.59, 46.72], [-11.46, -1.01, 46.99], [-9.06, -3.98, 46.73], [-6.71, -2.43, 47.02], [-11.37, 1.52, 45.44], [-9.12, -1.68, 45.45], [-1.3, 1.54, 45.49], [-3.45, 4.78, 45.5], [-4.62, 6.31, 45.49], [-2.39, 3.08, 45.46], [-9.11, -4.13, 44.07], [-6.85, -2.53, 44.05], [-9.13, 0.69, 44.05], [-11.36, -0.92, 44.07], [-2.36, 3.13, 42.67], [-4.62, 6.35, 42.68], [-10.22, -0.04, 42.68], [-7.96, -3.25, 42.68], [-9.1, -1.73, 42.66], [-11.39, 1.46, 42.66], [-9.12, 0.69, 41.26], [-11.36, -0.93, 41.24], [-9.11, -4.12, 41.24], [-6.85, -2.53, 41.26], [-11.36, 1.53, 39.86], [-9.1, -1.67, 39.86], [-1.22, 1.57, 39.87], [-3.48, 4.78, 39.87], [-4.63, 6.3, 39.84], [-2.39, 3.07, 39.84], [-9.11, -4.13, 38.44], [-6.85, -2.53, 38.42], [-9.13, 0.69, 38.42], [-11.36, -0.92, 38.45], [-2.36, 3.13, 37.04], [-4.62, 6.35, 37.05], [-10.22, -0.04, 37.05], [-7.96, -3.25, 37.05], [-9.1, -1.73, 37.03], [-11.39, 1.46, 37.03], [-9.13, 0.64, 35.61], [-11.36, -0.93, 35.6], [-9.09, -4.08, 35.55], [-6.82, -2.51, 35.65], [-11.38, 1.5, 34.28], [-9.11, -1.69, 34.27], [-1.21, 1.55, 34.26], [-3.51, 4.7, 34.2], [-4.65, 6.32, 34.23], [-2.38, 3.08, 34.21], [-9.27, -4.27, 32.66], [-6.94, -2.58, 32.92], [-9.05, 0.76, 32.75], [-11.4, -0.94, 32.76], [-2.43, 3.05, 31.31], [-4.67, 6.31, 31.56], [-10.18, -0.04, 31.61], [-7.91, -3.25, 31.54], [-9.18, -1.76, 31.59], [-11.46, 1.4, 31.56], [-9.47, 0.5, 29.93], [-6.93, -2.68, 30.15], [-4.65, -1.08, 49.4], [-4.54, 4.14, 49.38], [-6.85, -0.11, 48.49], [-9.11, 3.13, 48.21], [-5.53, 3.29, 48.22], [-3.67, -0.24, 48.22], [-4.6, 1.52, 48.37], [-6.88, 4.69, 48.21], [-4.66, 3.8, 46.72], [-6.97, 2.2, 46.99], [-4.57, -0.77, 46.73], [-2.22, 0.78, 47.02], [-6.88, 4.74, 45.44], [-4.62, 1.53, 45.45], [-5.79, -1.67, 45.49], [-7.94, 1.57, 45.5], [-9.11, 3.1, 45.49], [-6.88, -0.13, 45.46], [-4.62, -0.92, 44.07], [-2.36, 0.68, 44.05], [-4.64, 3.9, 44.05], [-6.87, 2.29, 44.07], [-6.86, -0.08, 42.67], [-9.12, 3.14, 42.68], [-5.73, 3.17, 42.68], [-3.47, -0.04, 42.68], [-4.61, 1.48, 42.66], [-6.9, 4.67, 42.66], [-4.63, 3.9, 41.26], [-6.87, 2.28, 41.24], [-4.62, -0.91, 41.24], [-2.36, 0.68, 41.26], [-6.87, 4.74, 39.86], [-4.61, 1.54, 39.86], [-5.71, -1.64, 39.87], [-7.98, 1.57, 39.87], [-9.12, 3.09, 39.84], [-6.88, -0.14, 39.84], [-4.62, -0.92, 38.44], [-2.36, 0.68, 38.42], [-4.64, 3.9, 38.42], [-6.87, 2.29, 38.45], [-6.86, -0.08, 37.04], [-9.12, 3.14, 37.05], [-5.73, 3.17, 37.05], [-3.47, -0.04, 37.05], [-4.61, 1.48, 37.03], [-6.9, 4.67, 37.03], [-4.65, 3.86, 35.59], [-6.92, 2.26, 35.71], [-4.6, -0.87, 35.53], [-2.34, 0.7, 35.65], [-6.88, 4.73, 34.26], [-4.62, 1.53, 34.26], [-5.75, -1.64, 34.22], [-7.99, 1.58, 34.32], [-9.12, 3.07, 34.27], [-6.86, -0.14, 34.19], [-4.71, -1.08, 32.57], [-2.46, 0.67, 32.85], [-4.53, 3.98, 32.73], [-6.76, 2.34, 33.09], [-6.92, -0.18, 31.03], [-9.28, 3.02, 31.17], [-5.97, 2.94, 31.56], [-3.42, -0.11, 31.55], [-4.68, 1.48, 31.53], [-6.79, 4.77, 31.48], [-7.13, 2.27, 30.48], [-2.63, 0.61, 29.93]], "largest_force_eV_per_A": 0.041}, "notes_on_the_results": {"warnings": ["The slab of BaSrTi₂O₆ carries a field, by which its levels are put 0.25 eV higher at the interface than in its middle. The values are less sure for that.", "In the slab of BaSrTi₂O₆, the elements' potentials have shifted from the bulk's by amounts that differ by 0.26 eV, and their mean places its edges.", "BaSrTi₂O₆'s bare levels, and so the dipole, are those of its partly filled plane, and may be far from a real surface's. So may the line-up, where the crystals hardly bond.", "In r²SCAN's narrower gaps the two crystals' bands overlap, so charge that passes between them may make the offsets too small.", "The joined cell has rearranged, moving an atom of O in BaSrTi₂O₆ by 2.4 Å, and another search could end elsewhere."]}, "run_times": ["structure search with the learned potential PET-MAD and D3 (236 atoms): 552 s on 16 vCPUs (AMD EPYC).", "r²SCAN+rVV10 potentials and edges of a bulk crystal in our DFT code, 2 runs (10 to 12 atoms): 10 to 21 s each on 16 vCPUs (AMD EPYC).", "HSE06 band edges of a bulk crystal in our DFT code, 2 runs (10 to 12 atoms): 11 to 28 s each on 16 vCPUs (AMD EPYC).", "r²SCAN+rVV10 relaxation of a slab in our DFT code, 3 runs (96 to 236 atoms): 132 to 991 s each on 16 vCPUs (AMD EPYC, Intel Xeon).", "r²SCAN+rVV10 single point of a slab in our DFT code, 3 runs (96 to 236 atoms): 140 to 668 s each on 16 vCPUs (Intel Xeon)."]}